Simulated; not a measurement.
{"formula": "Ti10MnSb5", "space_group": "I422", "property": "altermagnetism and spin splitting", "method": {"name": "r²SCAN", "program": "dft", "known_error": "Its classing of a given order agreed with a second analysis for all 137 antiferromagnets in our tests, so it is as sure as the calculated order and structure."}, "notes": ["The values leave out spin–orbit coupling.", "The remaining notes are on the crystal's structure and ground state.", "r²SCAN can give a metal moments that are too large, or that the real one lacks, and can choose the wrong order."], "structure": {"cell": {"a": 10.487, "c": 5.268}, "sites": [["Ti", "4c", 0, 0.5, 0], ["Ti", "16k", 0.076, 0.2211, 0.7606], ["Mn", "2a", 0, 0, 0], ["Sb", "2b", 0, 0, 0.5], ["Sb", "8j", 0.3367, 0.8367, 0.25]], "relaxed_in": "r²SCAN", "starting_structure": "a guess, made by putting other elements into another crystal's structure, and relaxing or resizing it with learned potentials"}, "values": {"is_altermagnet": false, "largest_spin_moment_within_a_sphere_μB": 3.26}, "ground_state": {"method": "r²SCAN", "program": "dft", "energy_above_hull_meV_per_atom": 0, "magnetic_order": "antiferromagnetic"}, "notes_on_the_results": {"notes": ["In the calculated order, spins are parallel out to 5.27 Å, and opposed in all of the Mn–Mn pairs at 7.87 Å and in none at 10.49 Å. The real crystal's pattern can be another.", "It isn't an altermagnet, since a translation takes one spin's atoms to the other's, which makes the two spins' bands the same at every k-point. None of the orders that were searched is one."]}}